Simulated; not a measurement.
{"formula": "K3GeF7", "space_group": "P4/mbm", "property": "Bader charges", "method": {"name": "r²SCAN, with Bader's analysis of the density", "program": "our DFT code", "known_error": "In our tests on over 100 crystals, our DFT code's and VASP's mean charges of an element differed by 0.01 e in the median, and by about 0.3 e at most, in perchlorates, where our DFT code's match a calculation with all the electrons."}, "notes": ["Sites are numbered by element in the order of the structure's list, and are given only where an element's atoms differ by 0.05 e or more.", "A Bader charge is not an oxidation state: in a salt it's usually smaller, and in an alloy it also counts how the atoms share the space.", "Our own script averages the atoms' charges, and gives any maximum of the density on a bond between two like atoms of a non-metal or metalloid to those atoms.", "The remaining notes are on the crystal's structure and ground state.", "The gap of a halide in r²SCAN is typically 25 to 35% too narrow, by our tests."], "values": {"mean_charges_e": {"K": 0.91, "Ge": 2.79, "F": -0.79}, "charges_of_unlike_sites_e": {"F1": -0.88, "F2": -0.77, "F3": -0.77}, "mean_basin_volumes_Å3": {"K": 19.2, "Ge": 5.3, "F": 15.1}}, "structure": {"cell": {"a": 7.753, "c": 5.611}, "sites": [["K", "2a", 0, 0, 0], ["K", "4h", 0.1904, 0.6904, 0.5], ["Ge", "2d", 0, 0.5, 0], ["F", "2b", 0, 0, 0.5], ["F", "4g", 0.1638, 0.6638, 0], ["F", "8k", 0.3859, 0.8859, 0.2308]], "relaxed_in": "r²SCAN", "starting_structure": "a guess, made by putting other elements into another crystal's structure, and relaxing or resizing it with learned potentials"}, "ground_state": {"method": "r²SCAN", "program": "our DFT code", "energy_above_hull_meV_per_atom": 9, "magnetic_order": "none"}, "run_times": {"this_property": ["Our DFT code, r²SCAN single point with Bader charges (22 atoms, 175 k-points): 37 s on 4 vCPUs (Intel Xeon)."]}}